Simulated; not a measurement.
{"property": "local vibrational modes of a defect", "host": "monoclinic HfO₂", "formula": "HfO2", "defect": "Si on a site of Hf paired with an interstitial Cu", "symbol": "Si_Hf–Cu_i", "charge": "+1", "space_group_of_the_host": "P2_1/c", "series": ["Local modes of Si on a site of Hf paired with another defect, in monoclinic HfO₂", "Local modes of Si_Hf–Cu_i in monoclinic HfO₂, by charge", "Local modes of Si_Hf–Cu_i(+1) across hosts"], "method": "Every value is calculated by DFT, and not measured, in the plane-wave PAW program VASP 6.6.1, and is in the meta-GGA r²SCAN unless it's under another method's name. The cell has 96 sites, on the lattice of r²SCAN in our DFT code, with one mean-value k-point, a cutoff of 500 eV and the PAW files Cu_GW, Hf_sv_GW, O_GW_new and Si. Its charge has a uniform background, and its forces no correction for that. Each run began with a rough one in PBEsol, from neutral atoms, whose mismatch in charge can set off a BRMIX warning there. The form and spin that it starts from were the lowest at this charge in HSE06, in a search of many sites, shapes and spins in our DFT code, on an earlier build, in which this charge is stable for some Fermi levels. That leaves out states whose carrier spreads into the host's bands. Such a search misses a lower form in about 4% of cases. r²SCAN relaxed that start, and moved the light atom (Si#1) by ±0.02 Å along three axes. The other force constants began as the perfect supercell's in r²SCAN, with guessed springs for new bonds. Those that a local mode needs were then calculated, by further moves along it, until at least 95% of it lay along calculated moves. That analysis is by our own code. To compare methods, the screened hybrid HSE06 and the GGAs PBEsol and RPBE were each set to relax the defect in that cell, and to move it there along the highest of those modes, up to three (only the highest of a degenerate set), allowing for a small change in their shape. All keep that one lattice. Each method's own would change its values. There is no dispersion term, spin–orbit coupling, temperature or zero-point expansion of the lattice.", "lab_check": "For modes of heavier atoms, r²SCAN passed a check against 45 measured lines in semiconductors, with none in an oxide. It found no mode for one. Its harmonic values of the rest were 2.0% off on average and 9% at worst, and its changes between defects in one host were 8% off, with the right sign in 269 of the 270 that were over 3%. HSE06 was about 2% off, and PBEsol and RPBE 3 to 4% too low. Over both H and heavier atoms, 45 isotope shifts were 4.6% off. Most of the measured lines were read in abstracts, reviews and tables, and no mode in a gap of the host's bands was among them.", "known_error": "In 95 defects in oxides, nitrides and other crystals with wide gaps, a cell of about twice this size changed local modes by 0.5% on average and 2.6% at most, but for one that relaxed otherwise. A 2×2×2 k-mesh changed those of about 120 defects by 0.2% on average and 3% at most. Harder PAW files at 950 eV changed 115 defects' modes by 0.5% on average and 7% at most. Moving every atom changed three defects' by at most 0.2%. A mode near a band's edge can count as local in one cell and not in another, and one can be missed if it's weakly localised, above all in a gap, or if it lies mostly on a displaced neighbour. Under 1,000 cm⁻¹ HSE06's values, which come from its forces, are now and then rough. ", "definitions": "A local mode here lies outside the perfect crystal's phonon bands (over 1% above their top, or in a gap and 2.5% clear of them), and has at least 30% of its kinetic energy on the light atoms and their neighbours. The defect's other atoms may have modes of their own, which are given apart, and only where they were calculated and lie over 2% above the bands. The point group is that of the atoms within about 3 Å of the defect, to 0.05 Å. Modes that it makes degenerate are given as one, at their mean, since the cell's shape and its k-points can split them, and can lower the point group too. Wavenumbers are harmonic unless they're called anharmonic, and are for each element's commonest isotope. Whether a mode shows in infrared absorption or Raman scattering isn't calculated. A light atom's force constants and own wavenumbers are with every other atom held, along its three principal axes, and aren't lines of a spectrum. Its quartiles are those of the wavenumbers among which its kinetic energy along that axis is shared once all atoms move. Inside the host's bands these are rough, since they rest mostly on the perfect crystal's force constants, and are no sharp lines. A small v is a vacancy.", "notes": ["In the search r²SCAN preferred a somewhat different structure, so in r²SCAN this one may be metastable."], "structure_in_r²SCAN": {"shape": "One Si lies 0.66 Å from a 7-fold site of Hf, with 5 O at 1.67 to 1.92 Å and 1 Cu at 2.31 Å. One Cu lies between the sites, with 5 O at 1.92 to 2.20 Å, 1 Si at 2.31 Å and 1 Hf at 2.80 Å. Those two atoms are 2.31 Å apart.", "point_group": "C1", "atoms_Å": {"Si#1": "0.000 0.000 0.000", "O#2": "0.607 -0.570 1.443", "O#3": "-1.464 -0.992 0.251", "O#4": "1.427 1.049 -0.241", "O#5": "-1.027 1.413 0.497", "O#6": "0.815 -1.319 -1.133", "Cu#7": "0.625 0.407 -2.190"}, "largest_force_left_eV/Å": 0.006}, "electrons_in_r²SCAN": {"net_spin_μB": 0, "least_gap_within_one_spin_at_the_k_point_eV": 3.01, "energies_of_other_net_spins_above_it_unrelaxed_eV": {"2 μB": 3.26}}, "top_of_the_host's_phonon_bands_in_r²SCAN": "820 cm⁻¹, from the force constants of a perfect cell of 144 sites. Those lack the long-range field of the longest longitudinal optical waves, which may lie higher, or in a gap. Without that field a gap among the optical bands can also close, and a mode in it then isn't listed.", "local_modes": [{"r²SCAN_wavenumber_cm⁻¹": 848, "degeneracy": 1, "lies": "3% above the host's phonon bands, but so near them that the longest longitudinal optical waves, which the cell lacks, may reach it", "motion": "It mainly stretches O#2–Si#1.", "shares_of_its_kinetic_energy": {"O#2": 0.6, "Si#1": 0.27}, "moves_for_a_longest_of_1": {"Si#1": "-0.17 0.18 -0.44", "O#2": "0.37 -0.35 0.86", "O#3": "-0.11 -0.12 0.01", "O#4": "0.09 0.06 0.01", "O#5": "-0.02 0.04 0.04", "O#6": "0.03 -0.05 0.00"}, "changes_of_bonds_with_those_moves": {"Si#1–O#2": 1.5, "Si#1–O#3": 0.18, "Si#1–Cu#7": -0.41}, "isotopes_in_r²SCAN": [{"change": "³⁰Si in place of ²⁸Si at Si#1", "wavenumber_cm⁻¹": 840, "shift_cm⁻¹": -7.3}, {"change": "¹⁸O in place of ¹⁶O at O#2", "no_value": "It then mixes with other modes, or no longer counts as local."}], "by_method_cm⁻¹": {"r²SCAN": 848, "HSE06": 860, "PBEsol": 817, "RPBE": 816}, "methods'_range_as_%_of_their_mean": 5.3}], "light_atoms_in_r²SCAN": [{"atom": "Si#1", "neighbours_Å": {"O#2": 1.666, "O#3": 1.786, "O#4": 1.788, "O#5": 1.816, "O#6": 1.92, "Cu#7": 2.313}, "principal_axes": [{"axis": "-0.25 0.37 -0.90", "force_constant_eV/Å²": 35.6, "own_wavenumber_cm⁻¹": 588, "quartiles_cm⁻¹": [340, 490, 850]}, {"axis": "0.91 0.40 -0.08", "force_constant_eV/Å²": 26.3, "own_wavenumber_cm⁻¹": 505, "quartiles_cm⁻¹": [380, 500, 590]}, {"axis": "0.33 -0.84 -0.43", "force_constant_eV/Å²": 14.3, "own_wavenumber_cm⁻¹": 373, "quartiles_cm⁻¹": [260, 320, 430]}]}], "bonds_by_method_Å": {"Si#1–O#2": {"r²SCAN": 1.666, "HSE06": 1.662, "PBEsol": 1.679, "RPBE": 1.682}}, "host_crystal": {"primitive_cell_Å": ["5.1136 0.0000 -0.0068", "0.0000 5.1816 0.0000", "-0.8647 0.0000 5.2237"], "supercell_matrices": {"96 sites": [[0, 0, -2], [2, 0, 1], [-1, -2, 0]]}}, "run_times": ["r²SCAN relaxation, force constants and local modes, in VASP, in the small cell (97 atoms): 3,956 s on 16 vCPUs (AMD EPYC).", "HSE06 relaxation and displacements, in VASP, in the small cell (97 atoms): 5,643 s on 32 vCPUs (Intel Xeon).", "PBEsol relaxation and displacements, in VASP, in the small cell (97 atoms): 1,252 s on 16 vCPUs (AMD EPYC).", "RPBE relaxation and displacements, in VASP, in the small cell (97 atoms): 1,553 s on 16 vCPUs (AMD EPYC).", "r²SCAN single point at another spin, in VASP, in the small cell (97 atoms): 282 s on 32 vCPUs (AMD EPYC)."]}